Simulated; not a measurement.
{"material": "AuGa2", "structure_type": "space group Fm-3m", "space_group": "Fm-3m (225)", "method": "Plane-wave PAW DFT, on a perfect, fully ordered crystal. r²SCAN, PBEsol and RPBE each relaxed it at 0 K within its space group, and searched its primitive cell for a lower electronic or magnetic state. Each keeps its own lattice. The main method is r²SCAN, whose lattice and moments any further method takes, with no such search. Spin–orbit coupling is left out unless it's named. The values are thermal means at 295 K over the interpolated bands' Fermi surface, of both spins. ρλ is the resistivity times the mean free path if every state has the same path, and at equal specularity and reflection a lower one usually means that walls and grain boundaries cost less. Its mean is that of the mean conductivity. The ballistic conductance is per area of the named plane. Sheets are counted in the double-zone scheme where the space group sticks bands together. These values have no lab check of their own.", "conventional_cell_by_method": {"r²SCAN": {"a_A": 6.0985}, "PBEsol": {"a_A": 6.0855}, "RPBE": {"a_A": 6.2821}}, "primitive_cell_in_r²SCAN": {"vectors_A": [[0.0, 3.0493, 3.0493], [3.0493, 0.0, 3.0493], [3.0493, 3.0493, 0.0]], "fractional_sites": [["Au", 0.0, 0.0, 0.0], ["Ga", 0.25, 0.25, 0.25], ["Ga", 0.75, 0.75, 0.75]]}, "by_method": {"r²SCAN": {"rho_lambda_1e-16_ohm_m2": 10.5, "ballistic_conductance_1e15_S_m2": {"(001)": 0.696, "(110)": 0.707, "(111)": 0.733, "mean over all planes": 0.713}, "area_of_both_spins_per_A2": 29.1, "mean_speed_1e5_m_s": 12.9, "states_per_eV_and_atom": 0.288}, "PBEsol": {"rho_lambda_1e-16_ohm_m2": 10.2, "ballistic_conductance_1e15_S_m2": {"(001)": 0.709, "(110)": 0.728, "(111)": 0.754, "mean over all planes": 0.732}, "area_of_both_spins_per_A2": 29.8, "mean_speed_1e5_m_s": 12.2, "states_per_eV_and_atom": 0.303}, "RPBE": {"rho_lambda_1e-16_ohm_m2": 10.5, "ballistic_conductance_1e15_S_m2": {"(001)": 0.684, "(110)": 0.717, "(111)": 0.74, "mean over all planes": 0.715}, "area_of_both_spins_per_A2": 29.2, "mean_speed_1e5_m_s": 11.6, "states_per_eV_and_atom": 0.335}, "r²SCAN with spin–orbit coupling": {"rho_lambda_1e-16_ohm_m2": 11.3, "ballistic_conductance_1e15_S_m2": {"(001)": 0.649, "(110)": 0.661, "(111)": 0.688, "mean over all planes": 0.666}, "area_of_both_spins_per_A2": 27.2, "mean_speed_1e5_m_s": 12.2, "states_per_eV_and_atom": 0.282}, "LAK": {"rho_lambda_1e-16_ohm_m2": 10.9, "ballistic_conductance_1e15_S_m2": {"(001)": 0.685, "(110)": 0.678, "(111)": 0.706, "mean over all planes": 0.69}, "area_of_both_spins_per_A2": 28.1, "mean_speed_1e5_m_s": 13.2, "states_per_eV_and_atom": 0.313}, "TASK": {"rho_lambda_1e-16_ohm_m2": 11.1, "ballistic_conductance_1e15_S_m2": {"(001)": 0.67, "(110)": 0.668, "(111)": 0.694, "mean over all planes": 0.677}, "area_of_both_spins_per_A2": 27.6, "mean_speed_1e5_m_s": 14.2, "states_per_eV_and_atom": 0.26}, "HSE06": {"rho_lambda_1e-16_ohm_m2": 10.5, "ballistic_conductance_1e15_S_m2": {"(001)": 0.702, "(110)": 0.709, "(111)": 0.736, "mean over all planes": 0.717}, "area_of_both_spins_per_A2": 29.2, "mean_speed_1e5_m_s": 14.2, "states_per_eV_and_atom": 0.263}}, "mean_rho_lambda": {"range_across_methods_as_percent_of_their_mean": 9.4, "over_copper's_in_the_same_functional": {"r²SCAN": 1.6, "PBEsol": 1.57, "RPBE": 1.51, "r²SCAN with spin–orbit coupling": 1.71, "LAK": 1.65, "TASK": 1.68, "HSE06": 1.59}}, "sheets_in_r²SCAN_at_0_K_with_at_least_1_percent_of_the_area": [{"copies": 1, "form": "open", "percent_of_the_area": 55.0, "mean_speed_1e5_m_s": 11.4}, {"copies": 1, "form": "open", "percent_of_the_area": 38.0, "mean_speed_1e5_m_s": 16.0}, {"copies": 3, "form": "closed, around electrons", "percent_of_the_area": 7.3, "mean_speed_1e5_m_s": 6.75}], "percent_of_the_projected_states_within_0.1_eV_of_the_Fermi_level_in_r²SCAN": {"Au s": 2, "Au p": 5, "Au d": 10, "Ga s": 18, "Ga p": 64, "Ga d": 1}, "run_times": ["r²SCAN relaxation of the crystal, with a search for lower electronic states, in the DFT code (3 atoms): 15 s on 32 vCPUs (AMD EPYC).", "PBEsol relaxation of the crystal, with a search for lower electronic states, in the DFT code (3 atoms): 11 s on 32 vCPUs (AMD EPYC).", "RPBE relaxation of the crystal, with a search for lower electronic states, in the DFT code (3 atoms): 14 s on 32 vCPUs (AMD EPYC).", "r²SCAN Fermi surface, in the DFT code (3 atoms): 6 s on 16 vCPUs (AMD EPYC).", "PBEsol Fermi surface, in the DFT code (3 atoms): 5 s on 16 vCPUs (Intel Xeon 6975P-C).", "RPBE Fermi surface, in the DFT code (3 atoms): 7 s on 16 vCPUs (Intel Xeon).", "r²SCAN with spin–orbit coupling Fermi surface, in the DFT code (3 atoms): 11 s on 16 vCPUs (Intel Xeon 6975P-C).", "LAK Fermi surface, in the DFT code (3 atoms): 8 s on 16 vCPUs (Intel Xeon 6975P-C).", "TASK Fermi surface, in the DFT code (3 atoms): 8 s on 16 vCPUs (Intel Xeon Platinum 8488C).", "HSE06 Fermi surface, in the DFT code (3 atoms): 51 s on 16 vCPUs (Intel Xeon)."]}